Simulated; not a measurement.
{"material": "I4₁/amd YSi₂(101) on P-3m1 Ce₂N₂Se(01-11)", "family": "metals on semiconductors and insulators", "design": {"substrate": "Ce2N2Se", "film": "YSi2", "fit": 1}, "method": "One abrupt interface between two stoichiometric slabs in vacuum, at 0 K, with the film strained to the substrate. Each crystal was relaxed beforehand in r²SCAN+rVV10 in VASP. The learned potential PET-MAD ranked its faces and endings, and with D3 chose the arrangement, and but for a ferromagnet set the film's thinning and inner displacements and each slab's far face, which DFT holds as they are. r²SCAN+rVV10 in our DFT code (PAW, 480 eV, dipole correction) relaxed up to 6 Å on each side of the interface, and the same atoms of each slab alone, for up to three pairs of endings. The values are those of the pair with the highest work of separation less what its two cuts cost in the potential. Band edges are those of the unstrained bulk crystals in HSE06, plus any spin–orbit shift from r²SCAN in VASP, lined up by the atoms' potentials in each slab's middle, and followed to the interface along any field there.", "check_against_measurements": {"summary": "The barriers were compared with published measurements on 249 pairs, whatever face was measured and with a pair's two barriers related by its measured gap, and were 0.45 eV off for electrons and 0.53 for holes (root mean square), with the largest misses on wide gaps. Their differences between two substrates under one metal beat predicting none, though for electrons only narrowly without the gaps of over 5 eV, but those between two metals on one substrate didn't: they were 0.44 eV off against 0.38, though 70% of those measured at 0.2 eV or more had the right sign. The works were compared with those of 62 pairs, mostly from liquid drops on ceramics or glass and then raised by 28% (the median by which the solid metals' calculated surface energies exceed their liquids' measured surface tensions), and were 0.76 J/m² too high on average, most of all on nitrides, SiC and diamond, and their differences were worse than predicting none (1.04 against 0.54 J/m²). The dipole is unchecked. Where two metals' barriers were calculated to differ by 0.65 eV or more, the measured difference was typically a third of that, so a ranking of metals is the calculation's, and may not hold in real contacts. The 25 electron barriers that were calculated at 0.6 eV or less, with 1.5 eV or more for holes, were 0.5 eV too low on average. About a fifth of the library was added after this comparison: most of its magnets, ordered alloys and semimetals, every crystal of over 24 atoms, and those with Pr, Nd or a noble gas. Eleven electron barriers with those metals, seven of them Cr's, were then 0.77 eV off, or 0.43 without Cr on BN, which was 2.2 eV too low. Three more were stopped unfinished.", "properties": {"electron barrier": {"bar": "missed, with an error in a change of substrate of 0.63 eV, against a bar of 0.40 and 1.31 for predicting no change", "least_change_taken_as_resolved": "0.65 eV"}, "hole barrier": {"bar": "missed, with an error in a change of substrate of 0.80 eV, against a bar of 0.40 and 1.71 for predicting no change", "least_change_taken_as_resolved": "0.8 eV"}}, "failed": {"a barrier's change between two metals on one substrate": "an error of 0.44 eV, against a bar of 0.40 and 0.38 for predicting no change", "work of separation": "an error in a change of 1.04 J/m², against a bar of 0.45 and 0.54 for predicting no change"}}, "known_limit": "Against measurements of liquid metals on crystals with a gap, this method's works of separation did worse than predicting no change. They are those of ideal, clean faces, and can be many times the measured ones, above all on diamond, SiC and nitrides. Where a line on other endings gives only their values, their warnings weren't printed. Such an ending may have a field, charge in its bands, next to no gap or rearranged atoms, as about half of those in a test of junctions did.", "warnings": ["Nothing tests whether the two crystals would react, or whether this interface could be grown. Other faces, endings or oxygen contents can give very different values."], "caution": "Some of these results are doubtful; see the notes after them.", "substrate": {"formula": "Ce2N2Se", "space_group": "P-3m1", "lattice_lengths_A": [3.918, 3.918, 6.964], "face": "(01-11)", "cells_in_the_ending": 1, "outer_planes_before_relaxing": "N, Ce₂Se at 0.9 Å, N at 1.8 Å", "hse06_gap_eV": 1.87, "spin_orbit_coupling_included": true, "bare_ionisation_energy_eV": 5.21, "bare_electron_affinity_eV": 3.33}, "film": {"formula": "YSi2", "space_group": "I4_1/amd", "lattice_lengths_A": [3.953, 3.953, 14.593], "face": "(101)", "cells_in_the_ending": 1, "outer_planes_before_relaxing": "Si, Si at 0.3 Å, Si at 1.0 Å, Y at 1.6 Å", "bare_work_function_eV": 4.68}, "fit": "1 cell of YSi₂(101) on 1 of Ce₂N₂Se(01-11), with [010] along [2-1-10], in 30.4 Å² and 64 atoms; the film is strained by +2.5% and −0.9% in the plane and −0.5% along its normal", "values": {"electron_barrier_eV": 0.55, "hole_barrier_eV": 1.33, "work_of_separation_J_per_m2": 1.65, "shortest_distance_across_A": 1.72, "interface_dipole_eV": 0.8}, "standard_errors": {"electron_barrier_eV": 0.2, "hole_barrier_eV": 0.2}, "definitions": {"electron_barrier_eV": "The substrate's conduction edge less the Fermi level.", "hole_barrier_eV": "The Fermi level less the substrate's valence edge.", "work_of_separation_J_per_m2": "The energy to part the interface into two relaxed slabs, with the film still strained.", "shortest_distance_across_A": "The shortest distance between an atom of the substrate and one of the film.", "interface_dipole_eV": "How far joining raises the film's levels against the substrate's, from where a common vacuum level puts them.", "standard_errors": "Rough allowances for tied endings, a field in a slab or charge in r²SCAN's bands. They aren't statistical, and leave out the method's own error."}, "search": ["the learned potential PET-MAD, with D3's dispersion, relaxed 48 placings of 3 pairs of endings, and has a work of separation of 1.89 J/m² for this one", "Ce₂N₂Se ends, before relaxing and in one cell of its face, in N, Ce₂Se at 0.9 Å, N at 1.8 Å", "YSi₂ ends, before relaxing and in one cell of its face, in Si, Si at 0.3 Å, Si at 1.0 Å, Y at 1.6 Å"], "other_endings": ["in the same DFT with YSi₂ ending in Si, Y at 0.6 Å, Y at 1.6 Å, Si at 2.2 Å, which ranks 0.17 J/m² behind: electron barrier 0.55 eV, hole barrier 1.33 eV, dipole −0.38 eV and work of separation 1.48 J/m²", "in the same DFT with YSi₂ ending in Y, Si at 0.6 Å, Si at 1.3 Å, Si at 1.6 Å, which ranks 0.27 J/m² behind: electron barrier 0.58 eV, hole barrier 1.29 eV, dipole −0.93 eV and work of separation 1.47 J/m²"], "bonding": "shortest distance across 1.72 Å (Si–N, the film's atom first); contacts within 1.17 times their covalent radii and 0.7 Å of both atoms' shortest: Si–N 3.3 per nm² at 1.72 Å, Y–Se 3.3 per nm² at 2.88 Å, Si–Ce 6.6 per nm² at 3.18–3.26 Å", "structure": {"cell_A": [[3.918, 0.0, 0.0], [1.959, 7.747, 0.0], [0.0, 0.0, 51.84]], "symbols": "N Ce Se Ce N N Ce Se Ce N N Ce Se Ce N N Ce Se Ce N N Ce Se Ce N N Ce Se Ce N N Ce Se Ce N N Ce Se Ce N Si Y Y Si Si Si Si Y Y Si Si Si Si Y Y Si Si Si Si Y Y Si Si Si", "substrate_atoms": 40, "positions_from_the_learned_potential_A": [[3.92, 6.14, 6.67], [1.96, 5.12, 7.21], [3.92, 2.69, 7.15], [1.96, 0.34, 7.56], [1.96, 7.16, 8.33], [1.96, 4.55, 9.44], [3.92, 3.54, 10.2], [1.96, 1.21, 10.38], [1.96, 6.6, 10.53], [3.92, 5.58, 11.24], [3.92, 3.02, 12.51], [1.96, 2.03, 13.28], [1.96, 7.43, 13.4], [3.92, 5.08, 13.51], [1.96, 4.09, 14.29], [1.96, 1.54, 15.56], [3.92, 0.55, 16.33], [3.92, 5.94, 16.45], [1.96, 3.59, 16.56], [3.92, 2.6, 17.34], [3.92, 0.05, 18.61], [3.92, 6.81, 19.38], [1.96, 4.46, 19.5], [3.92, 2.11, 19.61], [1.96, 1.12, 20.39], [3.92, 6.31, 21.66], [1.96, 5.32, 22.44], [3.92, 2.97, 22.55], [1.96, 0.62, 22.66], [1.96, 7.38, 23.44], [1.96, 4.81, 24.72], [3.91, 3.78, 25.44], [1.96, 1.46, 25.64], [1.96, 6.87, 25.69], [3.92, 5.86, 26.51], [3.92, 3.26, 27.77], [1.95, 2.27, 28.48], [1.96, 7.71, 28.77], [3.92, 5.36, 28.68], [1.96, 4.37, 29.55], [1.95, 3.91, 45.17], [3.91, 5.97, 44.48], [3.91, 2.27, 43.61], [1.95, 4.5, 42.92], [1.96, 6.88, 42.44], [1.96, 0.42, 42.18], [1.96, 2.71, 41.42], [3.91, 5.22, 40.77], [3.92, 1.03, 39.87], [1.95, 3.46, 39.23], [1.96, 5.8, 38.6], [3.91, 7.08, 38.29], [1.96, 1.67, 37.67], [3.91, 4.1, 37.02], [1.96, 7.71, 36.08], [1.96, 2.46, 35.5], [1.96, 4.84, 34.92], [3.91, 6.12, 34.28], [1.96, 0.87, 33.73], [3.92, 3.16, 33.48], [3.92, 0.05, 31.58], [1.96, 2.09, 31.66], [1.96, 4.44, 31.26], [3.92, 5.67, 31.95]], "relaxed_positions_A": [[3.92, 6.14, 6.67], [1.96, 5.12, 7.21], [3.92, 2.69, 7.15], [1.96, 0.34, 7.56], [1.96, 7.16, 8.33], [1.96, 4.55, 9.44], [3.92, 3.54, 10.2], [1.96, 1.21, 10.38], [1.96, 6.6, 10.53], [3.92, 5.58, 11.24], [3.92, 3.02, 12.51], [1.96, 2.03, 13.28], [1.96, 7.43, 13.4], [3.92, 5.08, 13.51], [1.96, 4.09, 14.29], [1.96, 1.54, 15.56], [3.92, 0.55, 16.33], [3.92, 5.94, 16.45], [1.96, 3.59, 16.56], [3.92, 2.6, 17.34], [3.92, 0.05, 18.61], [3.92, 6.81, 19.38], [1.96, 4.46, 19.5], [3.92, 2.11, 19.61], [1.96, 1.12, 20.39], [3.92, 6.31, 21.66], [1.96, 5.32, 22.44], [3.92, 2.97, 22.55], [1.96, 0.62, 22.66], [1.96, 7.38, 23.44], [1.96, 4.82, 24.72], [3.92, 3.82, 25.46], [1.96, 1.47, 25.64], [1.96, 6.86, 25.69], [3.92, 5.87, 26.51], [3.92, 3.28, 27.77], [1.96, 2.31, 28.5], [1.96, 7.73, 28.82], [3.92, 5.38, 28.69], [1.96, 4.39, 29.54], [1.96, 3.97, 45.19], [3.92, 6.03, 44.49], [3.92, 2.33, 43.62], [1.96, 4.56, 42.94], [1.96, 6.94, 42.45], [1.96, 0.48, 42.19], [1.96, 2.77, 41.43], [3.92, 5.28, 40.79], [3.92, 1.09, 39.89], [1.96, 3.52, 39.24], [1.96, 5.86, 38.62], [3.92, 7.14, 38.31], [1.96, 1.73, 37.68], [3.92, 4.16, 37.03], [1.96, 7.78, 36.09], [1.96, 2.49, 35.51], [1.97, 4.89, 34.89], [3.92, 6.19, 34.26], [1.97, 0.95, 33.75], [3.91, 3.19, 33.5], [3.92, 0.04, 31.7], [1.96, 2.08, 31.66], [1.96, 4.45, 31.26], [3.91, 5.66, 31.94]], "largest_force_eV_per_A": 0.014}, "notes_on_the_results": {"warnings": ["The Fermi level has reached r²SCAN's own conduction band, whose carriers hold it back, so the barriers are less sure. The edges are read just behind the relaxed atoms.", "The interface has rearranged, moving an atom of Si in YSi₂ by 1.4 Å. The work includes that, and another search could end elsewhere."]}, "run_times": ["structure search with the learned potential PET-MAD and D3 (64 atoms): 126 s on 16 vCPUs (AMD EPYC).", "r²SCAN+rVV10 potentials and edges of a bulk crystal in our DFT code (5 atoms): 4 s on 16 vCPUs (AMD EPYC).", "HSE06 band edges of a bulk crystal in our DFT code (5 atoms): 28 s on 16 vCPUs (AMD EPYC).", "r²SCAN+rVV10 relaxation of a slab in our DFT code, 4 runs (40 to 64 atoms): 228 to 4,624 s each on 16 vCPUs (AMD EPYC, Intel Xeon).", "r²SCAN+rVV10 single point of a slab in our DFT code, 4 runs (40 to 64 atoms): 237 to 1,238 s each on 16 vCPUs (AMD EPYC).", "r²SCAN+rVV10 relaxation of a slab in our DFT code, 3 runs (24 atoms): 19 to 49 s each on 16 vCPUs (AMD EPYC, Intel Xeon).", "r²SCAN+rVV10 single point of a slab in our DFT code, 3 runs (24 atoms): 16 to 37 s each on 16 vCPUs (AMD EPYC, Intel Xeon)."]}